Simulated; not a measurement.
{"formula": "CaYCo4P4", "space_group": "P4/mmm", "property": "magnetocrystalline anisotropy and orbital moments", "method": {"name": "r²SCAN with spin–orbit coupling, in the projected form, by second variation, summed by tetrahedra, without the spins' canting", "program": "dft", "known_error": "On 20 ferromagnetic metals in our tests, given their measured structures and orders, it had the measured easy direction for 16 and the anisotropy constant within a factor of two for 10, but another order can reverse its sign. r²SCAN has no unique form for spins that can tilt. On 60 random magnets with small cells, in the DFT code but with smearing, older PAW data and coarser k-meshes, the spin–orbit part in its multicollinear form, which we trust less, differed from the projected form's by a median of 21%, and had the other sign for 6."}, "notes": ["The anisotropy is for 0 K, and includes the dipolar energy. We haven't tested the orbital moments against measurements.", "The remaining notes are on the crystal's structure and ground state.", "r²SCAN can give a metal moments that are too large, or that the real one lacks, and can choose the wrong order."], "structure": {"cell": {"a": 3.84, "c": 9.391}, "sites": [["Ca", "1a", 0, 0, 0], ["Y", "1d", 0.5, 0.5, 0.5], ["Co", "4i", 0, 0.5, 0.2524], ["P", "2g", 0, 0, 0.3698], ["P", "2h", 0.5, 0.5, 0.1315]], "relaxed_in": "r²SCAN", "starting_structure": "a guess, made by putting other elements into another crystal's structure, and relaxing or resizing it with learned potentials"}, "values": {"anisotropy_constant_MJ_per_m3": -0.24, "anisotropy_energy_meV_per_magnetic_atom": -0.053, "easy_plane_at_right_angles_to": "c", "direction_is_clear_of_the_k_point_error": true, "field_that_turns_it_out_of_the_plane_T": 2.3, "spin_magnetisation_T": 0.26, "orbital_moments_μB": {"spins along c": {"Y": 0.004, "Co": 0.029}, "spins along a": {"Y": 0.007, "Co": 0.016}}}, "ground_state": {"method": "r²SCAN", "program": "dft", "energy_above_hull_meV_per_atom": 0, "magnetic_order": "ferromagnetic"}, "notes_on_the_results": {"notes": ["Spin–orbit coupling is added to the collinear state by second variation. In r²SCAN the spin moments within atomic spheres are Co 0.81 μB.", "The spins lie in the plane at right angles to c. Along c they cost 0.053 meV per magnetic atom more, so K = −0.243 MJ/m³, to within about 0.035 from the k-points and how they are summed.", "In meV per magnetic atom, the energy along a less that along c is made of −0.046 from spin–orbit coupling in second variation with smearing, −0.003 from removing the smearing and −0.004 from the dipolar fields between the atoms (without a sample's shape). Half the change in each element's spin–orbit energy is Ca −0.001, Y −0.001, Co −0.046, P +0.002. That splits what two elements cause together equally between them, and would add up to the first part if second order were exact.", "Orbital moments are means over a site's atoms, projected on orthogonalised (Löwdin) atomic orbitals, in second variation, and positive where parallel to the atom's spin.", "As a magnet it has no easy axis, and so no magnetic hardness.", "The dipolar part is summed over the spin density of the run without spin–orbit coupling. It leaves out each atom's field on itself, taking an atom to be all the points that lie nearest to it.", "In its projected form, r²SCAN sees the spin density only along the direction that is being tested, so a tilt of the spins away from that direction has no exchange field. Symmetry lets the spins cant when they lie along some of these directions. The projected form leaves out the energy of that canting, which can exceed the whole anisotropy, and reverse its sign.", "The finest k-mesh has 2,304 points. The directions' energies are summed on it by tetrahedra, which have no smearing but converge more slowly with the k-mesh. The density, the spin and orbital moments and the elements' shares have a Gaussian smearing of 0.1 eV. The PAW data and the cutoff, of 561 eV, are the defaults of the DFT code."]}, "run_times": {"this_property": ["r²SCAN single point (10 atoms, 288 k-points, spin-polarised): 18 s on 4 vCPUs (Intel Xeon).", "NumPy and SciPy, dipolar sum over the spin density: 5 s on 4 vCPUs (Intel Xeon).", "r²SCAN single point with force-theorem magnetic anisotropy, continued from the converged state (10 atoms, 288 k-points, 2,304-point k-mesh for the non-self-consistent bands, spin-polarised): 2.5 min on 4 vCPUs (Intel Xeon).", "Together these used 12 vCPU-minutes."]}}